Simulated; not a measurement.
{"series": "Thermal ALD on HfSi(210) with Si2H6", "what_changes": "the metal's precursor", "about": "These values are gathered from the members' own records, and the series may have further members that aren't given here. A pair of members is compared in the methods that have both. The methods disagree on it if two put it in opposite orders, each by more than any stated margin, and it's otherwise too close to tell if one is within that margin. Signs are counted likewise. A percentage is null where the mean size is within the margin. Agreement between methods doesn't show that they're right.", "quantities": [{"quantity": "the lowest temperature at which one dose of the precursor by itself leaves a C atom a nm² in broken ligands, in K", "methods_and_checks": ["Our own mean-field simulations of thermal ALD on one face of the film, every 25 °C from 50 to 650 °C, with rate constants from plane-wave DFT: rev-vdW-DF2's structures and vibrations, and each functional's single points. Doses are 10 Pa of the precursor for 2 s and 100 Pa of each co-reactant for 10 s. optB88-vdW is close kin to rev-vdW-DF2, and RPBE has no dispersion, which can give a molecule a false barrier to landing. The model has only the film's own surface and buries free carbon only where a quantity says so, so it can miss the decomposition that ends a real window. It assumes that by-products never return, so that an uphill cycle can run, that a dose of Si or B limits itself, and that just one layer of a compound film can react in a cycle, and mixes freely. It also assumes that H and a co-reactant's own species don't crowd the precursor's, though in DFT's layers they do. Many windows rest on that, so a note gives rev-vdW-DF2's value with shared crowding where it differs. Each cycle has its own list of steps, whose choice can change a carbon-bearing precursor's growth hundreds of times, and decide whether there is any. A full layer can jam, since a step's products need their whole size in it, which can give a false lack of growth. Growth can be very sensitive to those sizes: making one residue 7% smaller cut one cycle's a hundredfold, and giving fragments that differ only in H their own sizes, in place of one, moved some onsets by over 200 K, in several functionals alike. Growth counts as the film's where it's near its composition, the precursor doesn't go on depositing with its residues, and no one foreign solid stays favoured, with over one atom a nm² of its foreign elements on the face, through all the doses (in unlimited growth, the precursor's) of the last cycle, or of most of the last ones where they swing. One usually is after some dose, so a real film may be impure. Growth doesn't count as self-limited where a longer dose of the precursor, or of a co-reactant with Al or Zn, was found to raise the deposit steeply, to several layers. All four functionals put every checked deposition from a halide, a carbonyl or RuO4 too far uphill, by about half of its enthalpy's mean size, so a lack of growth, or etching, may be false even where they agree. This model missed our pass mark against published processes (70% of each outcome right, and temperatures within 50 K, better than guessing their median and 75% in order). So did an earlier version, whose cases guided its changes. It ran at its own doses, on flat faces, and is fitted to no case, but wasn't built blind to any. Growth counted, self-limited or not, at any temperature that the paper tried, unless one foreign solid stayed favoured. The figures are rev-vdW-DF2's. Its new cases are too few for a pass. Of 6 processes that grew the metal, it grew it in 3, but all of those are just old cases with one more dose. In 6 that grew an oxide or a nitride, it grew no metal, but nothing else either. For 7 precursors, its temperatures of decomposition were a mean 219 K from the published ones (42% of the absolute temperature; +162 K with its sign), or 120 K (23%; +40 K) if their carbon can become graphite, against 85 K for guessing their median. Many of the published ones are only upper bounds, and one is disputed. On the old cases, which are no test of the changes, it grew the metal in 19 of the 24 that did (RPBE in 4, and rev-vdW-DF2 in 2 if every adsorbate crowds every other), and wrongly in 3 of the 11 that didn't. It was off by 78 K (16%; +58 K) in 18 lowest reported temperatures of growth, against 47 K for guessing, and by 267 K (50%; +255 K) in 8 of decomposition, or 126 K (24%; +37 K) with graphite, against 86 K. Temperatures outside 50 to 650 °C count as those ends, and without graphite 9 of the 15 precursors didn't decompose below 650 °C. Most of the processes that grew the metal burn the ligands of Ru, Rh or Ir, and none confirms the model's growth from a chloride, or of a silicide or an aluminide. The model also missed our pass mark on published processes for Co, Cu, Ni, Pt, W and four nitrides, with no silicide or aluminide among them. They were listed beforehand, but the model was then changed after runs on closely related cycles, and a few weren't calculated. In rev-vdW-DF2 it grew the metal in 13 of 15 that did (7 if every adsorbate crowds every other, and 4 in RPBE), though two of those were only a Cu precursor's own decomposition. The count stayed at 13 until more of nitrogen's steps were added, which made it 14, but that came after these results had been seen, so the gain is no test. It grew the metal in just 2 of 12 more that had been set aside as poorer tests. It grew a conducting nitride in 2 of 10 that did, and only from 450 °C. Of 28 that gave an oxide, another nitride or nothing, it wrongly grew the conductor in 11 (4 with that crowding), and nothing in 14. With O₂ or O₃ as the only co-reactant, all 12 processes of Co, Cu, Ni and W really gave oxides, but it gave the metal in 7. It was off by a mean 122 K (23% of the absolute temperature; +89 K with its sign) in 11 lowest reported temperatures of growth, most of all on the nitrides, against 79 K for guessing their median. In 11 temperatures of decomposition, many only bounds and none on Cu or Ni, it was off by 264 K (51%; +264 K), or 135 K (26%; +84 K) with graphite, against 66 K. Those figures count as 650 °C the 2 that didn't grow below that, and the 7 that didn't decompose (1 with graphite)."], "members": [{"member": "Hf(CH3)2Cp2", "note": "None up to 923 K in RPBE. Perhaps lower in optB88-vdW. With shared crowding, 373 K. The precursor's carbon has no sink in the model's main runs, so any that stays shuts the face, and limits the growth by assumption. A lack of deposition by the precursor alone, or a window's upper end, is therefore no sign that it's stable. In the other limit, if its carbon can also become graphite with no barrier, which may be too easy, the precursor alone first goes on depositing at 575 °C in rev-vdW-DF2. Only bare C atoms and chains become graphite, so any other fragments can jam the face, and delay that by over 100 K."}, {"member": "Hf(CH3O)(MeCp)2(CH3)", "note": "None up to 923 K in RPBE. Perhaps lower in rev-vdW-DF2. With shared crowding, 373 K. The precursor's carbon has no sink in the model's main runs, so any that stays shuts the face, and limits the growth by assumption. A lack of deposition by the precursor alone, or a window's upper end, is therefore no sign that it's stable. In the other limit, if its carbon can also become graphite with no barrier, which may be too easy, the precursor alone first goes on depositing at 650 °C in rev-vdW-DF2. Only bare C atoms and chains become graphite, so any other fragments can jam the face, and delay that by over 100 K.", "optB88-vdW": 373.0}, {"member": "Hf(N(CH3)2)3Cp", "note": "None up to 923 K in RPBE. Perhaps lower in rev-vdW-DF2. The precursor's carbon has no sink in the model's main runs, so any that stays shuts the face, and limits the growth by assumption. A lack of deposition by the precursor alone, or a window's upper end, is therefore no sign that it's stable. In the other limit, if its carbon can also become graphite with no barrier, which may be too easy, the precursor alone first goes on depositing at 575 °C in rev-vdW-DF2. Only bare C atoms and chains become graphite, so any other fragments can jam the face, and delay that by over 100 K.", "r²SCAN+rVV10": 423.0}, {"member": "Hf(N(CH3)2)4", "note": "None up to 923 K in RPBE. Perhaps lower in rev-vdW-DF2, r²SCAN+rVV10 and optB88-vdW. With shared crowding, 473 K. Any metal from the precursor by itself grows at this compound face's rates, though it would soon cover the face, so such growth may be false. The precursor's carbon has no sink in the model's main runs, so any that stays shuts the face, and limits the growth by assumption. A lack of deposition by the precursor alone, or a window's upper end, is therefore no sign that it's stable. In the other limit, if its carbon can also become graphite with no barrier, which may be too easy, the precursor alone first goes on depositing at 250 °C in rev-vdW-DF2. Only bare C atoms and chains become graphite, so any other fragments can jam the face, and delay that by over 100 K."}, {"member": "HfCp2Cl2", "note": "Perhaps lower in r²SCAN+rVV10 and optB88-vdW. With shared crowding, 373 K. The precursor's carbon has no sink in the model's main runs, so any that stays shuts the face, and limits the growth by assumption. A lack of deposition by the precursor alone, or a window's upper end, is therefore no sign that it's stable. In the other limit, if its carbon can also become graphite with no barrier, which may be too easy, the precursor alone first goes on depositing at 575 °C in rev-vdW-DF2. Only bare C atoms and chains become graphite, so any other fragments can jam the face, and delay that by over 100 K.", "RPBE": 723.0}, {"member": "HfCpCl3", "note": "None up to 923 K in RPBE. Perhaps lower in rev-vdW-DF2, r²SCAN+rVV10 and optB88-vdW. The precursor's carbon has no sink in the model's main runs, so any that stays shuts the face, and limits the growth by assumption. A lack of deposition by the precursor alone, or a window's upper end, is therefore no sign that it's stable. In the other limit, if its carbon can also become graphite with no barrier, which may be too easy, the precursor alone first goes on depositing at 575 °C in rev-vdW-DF2. Only bare C atoms and chains become graphite, so any other fragments can jam the face, and delay that by over 100 K."}]}, {"quantity": "the lowest temperature at which the precursor by itself goes on depositing if its carbon can also become graphite with no barrier, in K", "methods_and_checks": ["Our own mean-field simulations of thermal ALD on one face of the film, every 25 °C from 50 to 650 °C, with rate constants from plane-wave DFT: rev-vdW-DF2's structures and vibrations, and each functional's single points. Doses are 10 Pa of the precursor for 2 s and 100 Pa of each co-reactant for 10 s. optB88-vdW is close kin to rev-vdW-DF2, and RPBE has no dispersion, which can give a molecule a false barrier to landing. The model has only the film's own surface and buries free carbon only where a quantity says so, so it can miss the decomposition that ends a real window. It assumes that by-products never return, so that an uphill cycle can run, that a dose of Si or B limits itself, and that just one layer of a compound film can react in a cycle, and mixes freely. It also assumes that H and a co-reactant's own species don't crowd the precursor's, though in DFT's layers they do. Many windows rest on that, so a note gives rev-vdW-DF2's value with shared crowding where it differs. Each cycle has its own list of steps, whose choice can change a carbon-bearing precursor's growth hundreds of times, and decide whether there is any. A full layer can jam, since a step's products need their whole size in it, which can give a false lack of growth. Growth can be very sensitive to those sizes: making one residue 7% smaller cut one cycle's a hundredfold, and giving fragments that differ only in H their own sizes, in place of one, moved some onsets by over 200 K, in several functionals alike. Growth counts as the film's where it's near its composition, the precursor doesn't go on depositing with its residues, and no one foreign solid stays favoured, with over one atom a nm² of its foreign elements on the face, through all the doses (in unlimited growth, the precursor's) of the last cycle, or of most of the last ones where they swing. One usually is after some dose, so a real film may be impure. Growth doesn't count as self-limited where a longer dose of the precursor, or of a co-reactant with Al or Zn, was found to raise the deposit steeply, to several layers. All four functionals put every checked deposition from a halide, a carbonyl or RuO4 too far uphill, by about half of its enthalpy's mean size, so a lack of growth, or etching, may be false even where they agree. This model missed our pass mark against published processes (70% of each outcome right, and temperatures within 50 K, better than guessing their median and 75% in order). So did an earlier version, whose cases guided its changes. It ran at its own doses, on flat faces, and is fitted to no case, but wasn't built blind to any. Growth counted, self-limited or not, at any temperature that the paper tried, unless one foreign solid stayed favoured. The figures are rev-vdW-DF2's. Its new cases are too few for a pass. Of 6 processes that grew the metal, it grew it in 3, but all of those are just old cases with one more dose. In 6 that grew an oxide or a nitride, it grew no metal, but nothing else either. For 7 precursors, its temperatures of decomposition were a mean 219 K from the published ones (42% of the absolute temperature; +162 K with its sign), or 120 K (23%; +40 K) if their carbon can become graphite, against 85 K for guessing their median. Many of the published ones are only upper bounds, and one is disputed. On the old cases, which are no test of the changes, it grew the metal in 19 of the 24 that did (RPBE in 4, and rev-vdW-DF2 in 2 if every adsorbate crowds every other), and wrongly in 3 of the 11 that didn't. It was off by 78 K (16%; +58 K) in 18 lowest reported temperatures of growth, against 47 K for guessing, and by 267 K (50%; +255 K) in 8 of decomposition, or 126 K (24%; +37 K) with graphite, against 86 K. Temperatures outside 50 to 650 °C count as those ends, and without graphite 9 of the 15 precursors didn't decompose below 650 °C. Most of the processes that grew the metal burn the ligands of Ru, Rh or Ir, and none confirms the model's growth from a chloride, or of a silicide or an aluminide. The model also missed our pass mark on published processes for Co, Cu, Ni, Pt, W and four nitrides, with no silicide or aluminide among them. They were listed beforehand, but the model was then changed after runs on closely related cycles, and a few weren't calculated. In rev-vdW-DF2 it grew the metal in 13 of 15 that did (7 if every adsorbate crowds every other, and 4 in RPBE), though two of those were only a Cu precursor's own decomposition. The count stayed at 13 until more of nitrogen's steps were added, which made it 14, but that came after these results had been seen, so the gain is no test. It grew the metal in just 2 of 12 more that had been set aside as poorer tests. It grew a conducting nitride in 2 of 10 that did, and only from 450 °C. Of 28 that gave an oxide, another nitride or nothing, it wrongly grew the conductor in 11 (4 with that crowding), and nothing in 14. With O₂ or O₃ as the only co-reactant, all 12 processes of Co, Cu, Ni and W really gave oxides, but it gave the metal in 7. It was off by a mean 122 K (23% of the absolute temperature; +89 K with its sign) in 11 lowest reported temperatures of growth, most of all on the nitrides, against 79 K for guessing their median. In 11 temperatures of decomposition, many only bounds and none on Cu or Ni, it was off by 264 K (51%; +264 K), or 135 K (26%; +84 K) with graphite, against 66 K. Those figures count as 650 °C the 2 that didn't grow below that, and the 7 that didn't decompose (1 with graphite)."], "members": [{"member": "Hf(CH3)2Cp2", "note": "No temperature can be given in r²SCAN+rVV10 and RPBE. With shared crowding, 873 K. The precursor's carbon has no sink in the model's main runs, so any that stays shuts the face, and limits the growth by assumption. A lack of deposition by the precursor alone, or a window's upper end, is therefore no sign that it's stable. In the other limit, if its carbon can also become graphite with no barrier, which may be too easy, the precursor alone first goes on depositing at 575 °C in rev-vdW-DF2. Only bare C atoms and chains become graphite, so any other fragments can jam the face, and delay that by over 100 K.", "rev-vdW-DF2": 848.0, "optB88-vdW": 823.0}, {"member": "Hf(CH3O)(MeCp)2(CH3)", "note": "No temperature can be given in r²SCAN+rVV10 and RPBE. The precursor's carbon has no sink in the model's main runs, so any that stays shuts the face, and limits the growth by assumption. A lack of deposition by the precursor alone, or a window's upper end, is therefore no sign that it's stable. In the other limit, if its carbon can also become graphite with no barrier, which may be too easy, the precursor alone first goes on depositing at 650 °C in rev-vdW-DF2. Only bare C atoms and chains become graphite, so any other fragments can jam the face, and delay that by over 100 K.", "rev-vdW-DF2": 923.0, "optB88-vdW": 898.0}, {"member": "Hf(N(CH3)2)3Cp", "note": "No temperature can be given in RPBE. The precursor's carbon has no sink in the model's main runs, so any that stays shuts the face, and limits the growth by assumption. A lack of deposition by the precursor alone, or a window's upper end, is therefore no sign that it's stable. In the other limit, if its carbon can also become graphite with no barrier, which may be too easy, the precursor alone first goes on depositing at 575 °C in rev-vdW-DF2. Only bare C atoms and chains become graphite, so any other fragments can jam the face, and delay that by over 100 K.", "rev-vdW-DF2": 848.0, "r²SCAN+rVV10": 923.0, "optB88-vdW": 798.0}, {"member": "Hf(N(CH3)2)4", "note": "No temperature can be given in RPBE. With shared crowding, 548 K. Any metal from the precursor by itself grows at this compound face's rates, though it would soon cover the face, so such growth may be false. The precursor's carbon has no sink in the model's main runs, so any that stays shuts the face, and limits the growth by assumption. A lack of deposition by the precursor alone, or a window's upper end, is therefore no sign that it's stable. In the other limit, if its carbon can also become graphite with no barrier, which may be too easy, the precursor alone first goes on depositing at 250 °C in rev-vdW-DF2. Only bare C atoms and chains become graphite, so any other fragments can jam the face, and delay that by over 100 K.", "rev-vdW-DF2": 523.0, "r²SCAN+rVV10": 623.0, "optB88-vdW": 548.0}, {"member": "HfCp2Cl2", "note": "No temperature can be given in r²SCAN+rVV10. With shared crowding, 798 K. The precursor's carbon has no sink in the model's main runs, so any that stays shuts the face, and limits the growth by assumption. A lack of deposition by the precursor alone, or a window's upper end, is therefore no sign that it's stable. In the other limit, if its carbon can also become graphite with no barrier, which may be too easy, the precursor alone first goes on depositing at 575 °C in rev-vdW-DF2. Only bare C atoms and chains become graphite, so any other fragments can jam the face, and delay that by over 100 K.", "rev-vdW-DF2": 848.0, "optB88-vdW": 748.0, "RPBE": 823.0}, {"member": "HfCpCl3", "note": "No temperature can be given in r²SCAN+rVV10 and RPBE. The precursor's carbon has no sink in the model's main runs, so any that stays shuts the face, and limits the growth by assumption. A lack of deposition by the precursor alone, or a window's upper end, is therefore no sign that it's stable. In the other limit, if its carbon can also become graphite with no barrier, which may be too easy, the precursor alone first goes on depositing at 575 °C in rev-vdW-DF2. Only bare C atoms and chains become graphite, so any other fragments can jam the face, and delay that by over 100 K.", "rev-vdW-DF2": 848.0, "optB88-vdW": 798.0}], "agreement": {"margin": 25.0, "all methods but RPBE": {"on_each_member's_sign": {"agree": 6, "disagree": 0}, "on_each_pair's_order": {"agree": 9, "disagree": 0, "too_close_to_tell": 6}}, "all methods": {"on_each_member's_sign": {"agree": 6, "disagree": 0}, "on_each_pair's_order": {"agree": 9, "disagree": 0, "too_close_to_tell": 6}}, "optB88-vdW against rev-vdW-DF2": {"on_each_member's_sign": {"agree": 6, "disagree": 0}, "on_each_pair's_order": {"agree": 9, "disagree": 0, "too_close_to_tell": 6}, "mean_difference": -37.5, "mean_absolute_difference_as_percent_of_the_mean_size": 5.7, "mean_absolute_difference_in_changes_between_members_as_percent_of_their_mean_size": 36.2}, "r²SCAN+rVV10 against rev-vdW-DF2": {"on_each_member's_sign": {"agree": 2, "disagree": 0}, "on_each_pair's_order": {"agree": 1, "disagree": 0}, "mean_difference": 87.5, "mean_absolute_difference_as_percent_of_the_mean_size": 12.8, "mean_absolute_difference_in_changes_between_members_as_percent_of_their_mean_size": 7.7}}}, {"quantity": "the width of the film's window of self-limited growth up to 400 °C, in K (25 for each temperature in it)", "methods_and_checks": ["Our own mean-field simulations of thermal ALD on one face of the film, every 25 °C from 50 to 650 °C, with rate constants from plane-wave DFT: rev-vdW-DF2's structures and vibrations, and each functional's single points. Doses are 10 Pa of the precursor for 2 s and 100 Pa of each co-reactant for 10 s. optB88-vdW is close kin to rev-vdW-DF2, and RPBE has no dispersion, which can give a molecule a false barrier to landing. The model has only the film's own surface and buries free carbon only where a quantity says so, so it can miss the decomposition that ends a real window. It assumes that by-products never return, so that an uphill cycle can run, that a dose of Si or B limits itself, and that just one layer of a compound film can react in a cycle, and mixes freely. It also assumes that H and a co-reactant's own species don't crowd the precursor's, though in DFT's layers they do. Many windows rest on that, so a note gives rev-vdW-DF2's value with shared crowding where it differs. Each cycle has its own list of steps, whose choice can change a carbon-bearing precursor's growth hundreds of times, and decide whether there is any. A full layer can jam, since a step's products need their whole size in it, which can give a false lack of growth. Growth can be very sensitive to those sizes: making one residue 7% smaller cut one cycle's a hundredfold, and giving fragments that differ only in H their own sizes, in place of one, moved some onsets by over 200 K, in several functionals alike. Growth counts as the film's where it's near its composition, the precursor doesn't go on depositing with its residues, and no one foreign solid stays favoured, with over one atom a nm² of its foreign elements on the face, through all the doses (in unlimited growth, the precursor's) of the last cycle, or of most of the last ones where they swing. One usually is after some dose, so a real film may be impure. Growth doesn't count as self-limited where a longer dose of the precursor, or of a co-reactant with Al or Zn, was found to raise the deposit steeply, to several layers. All four functionals put every checked deposition from a halide, a carbonyl or RuO4 too far uphill, by about half of its enthalpy's mean size, so a lack of growth, or etching, may be false even where they agree. This model missed our pass mark against published processes (70% of each outcome right, and temperatures within 50 K, better than guessing their median and 75% in order). So did an earlier version, whose cases guided its changes. It ran at its own doses, on flat faces, and is fitted to no case, but wasn't built blind to any. Growth counted, self-limited or not, at any temperature that the paper tried, unless one foreign solid stayed favoured. The figures are rev-vdW-DF2's. Its new cases are too few for a pass. Of 6 processes that grew the metal, it grew it in 3, but all of those are just old cases with one more dose. In 6 that grew an oxide or a nitride, it grew no metal, but nothing else either. For 7 precursors, its temperatures of decomposition were a mean 219 K from the published ones (42% of the absolute temperature; +162 K with its sign), or 120 K (23%; +40 K) if their carbon can become graphite, against 85 K for guessing their median. Many of the published ones are only upper bounds, and one is disputed. On the old cases, which are no test of the changes, it grew the metal in 19 of the 24 that did (RPBE in 4, and rev-vdW-DF2 in 2 if every adsorbate crowds every other), and wrongly in 3 of the 11 that didn't. It was off by 78 K (16%; +58 K) in 18 lowest reported temperatures of growth, against 47 K for guessing, and by 267 K (50%; +255 K) in 8 of decomposition, or 126 K (24%; +37 K) with graphite, against 86 K. Temperatures outside 50 to 650 °C count as those ends, and without graphite 9 of the 15 precursors didn't decompose below 650 °C. Most of the processes that grew the metal burn the ligands of Ru, Rh or Ir, and none confirms the model's growth from a chloride, or of a silicide or an aluminide. The model also missed our pass mark on published processes for Co, Cu, Ni, Pt, W and four nitrides, with no silicide or aluminide among them. They were listed beforehand, but the model was then changed after runs on closely related cycles, and a few weren't calculated. In rev-vdW-DF2 it grew the metal in 13 of 15 that did (7 if every adsorbate crowds every other, and 4 in RPBE), though two of those were only a Cu precursor's own decomposition. The count stayed at 13 until more of nitrogen's steps were added, which made it 14, but that came after these results had been seen, so the gain is no test. It grew the metal in just 2 of 12 more that had been set aside as poorer tests. It grew a conducting nitride in 2 of 10 that did, and only from 450 °C. Of 28 that gave an oxide, another nitride or nothing, it wrongly grew the conductor in 11 (4 with that crowding), and nothing in 14. With O₂ or O₃ as the only co-reactant, all 12 processes of Co, Cu, Ni and W really gave oxides, but it gave the metal in 7. It was off by a mean 122 K (23% of the absolute temperature; +89 K with its sign) in 11 lowest reported temperatures of growth, most of all on the nitrides, against 79 K for guessing their median. In 11 temperatures of decomposition, many only bounds and none on Cu or Ni, it was off by 264 K (51%; +264 K), or 135 K (26%; +84 K) with graphite, against 66 K. Those figures count as 650 °C the 2 that didn't grow below that, and the 7 that didn't decompose (1 with graphite)."], "members": [{"member": "Hf(CH3)2Cp2", "note": "The precursor's carbon has no sink in the model's main runs, so any that stays shuts the face, and limits the growth by assumption. A lack of deposition by the precursor alone, or a window's upper end, is therefore no sign that it's stable. In the other limit, if its carbon can also become graphite with no barrier, which may be too easy, the precursor alone first goes on depositing at 575 °C in rev-vdW-DF2. Only bare C atoms and chains become graphite, so any other fragments can jam the face, and delay that by over 100 K.", "rev-vdW-DF2": 0.0, "r²SCAN+rVV10": 0.0, "optB88-vdW": 0.0, "RPBE": 0.0}, {"member": "Hf(CH3O)(MeCp)2(CH3)", "note": "The precursor's carbon has no sink in the model's main runs, so any that stays shuts the face, and limits the growth by assumption. A lack of deposition by the precursor alone, or a window's upper end, is therefore no sign that it's stable. In the other limit, if its carbon can also become graphite with no barrier, which may be too easy, the precursor alone first goes on depositing at 650 °C in rev-vdW-DF2. Only bare C atoms and chains become graphite, so any other fragments can jam the face, and delay that by over 100 K.", "rev-vdW-DF2": 0.0, "r²SCAN+rVV10": 0.0, "optB88-vdW": 0.0, "RPBE": 0.0}, {"member": "Hf(N(CH3)2)3Cp", "note": "The precursor's carbon has no sink in the model's main runs, so any that stays shuts the face, and limits the growth by assumption. A lack of deposition by the precursor alone, or a window's upper end, is therefore no sign that it's stable. In the other limit, if its carbon can also become graphite with no barrier, which may be too easy, the precursor alone first goes on depositing at 575 °C in rev-vdW-DF2. Only bare C atoms and chains become graphite, so any other fragments can jam the face, and delay that by over 100 K.", "rev-vdW-DF2": 0.0, "r²SCAN+rVV10": 0.0, "optB88-vdW": 0.0, "RPBE": 0.0}, {"member": "Hf(N(CH3)2)4", "note": "Any metal from the precursor by itself grows at this compound face's rates, though it would soon cover the face, so such growth may be false. The precursor's carbon has no sink in the model's main runs, so any that stays shuts the face, and limits the growth by assumption. A lack of deposition by the precursor alone, or a window's upper end, is therefore no sign that it's stable. In the other limit, if its carbon can also become graphite with no barrier, which may be too easy, the precursor alone first goes on depositing at 250 °C in rev-vdW-DF2. Only bare C atoms and chains become graphite, so any other fragments can jam the face, and delay that by over 100 K.", "rev-vdW-DF2": 0.0, "r²SCAN+rVV10": 0.0, "optB88-vdW": 0.0, "RPBE": 0.0}, {"member": "HfBr4", "rev-vdW-DF2": 0.0, "r²SCAN+rVV10": 0.0, "optB88-vdW": 0.0, "RPBE": 0.0}, {"member": "HfCl4", "rev-vdW-DF2": 0.0, "r²SCAN+rVV10": 0.0, "optB88-vdW": 0.0, "RPBE": 0.0}, {"member": "HfCp2Cl2", "note": "The precursor's carbon has no sink in the model's main runs, so any that stays shuts the face, and limits the growth by assumption. A lack of deposition by the precursor alone, or a window's upper end, is therefore no sign that it's stable. In the other limit, if its carbon can also become graphite with no barrier, which may be too easy, the precursor alone first goes on depositing at 575 °C in rev-vdW-DF2. Only bare C atoms and chains become graphite, so any other fragments can jam the face, and delay that by over 100 K.", "rev-vdW-DF2": 0.0, "r²SCAN+rVV10": 0.0, "optB88-vdW": 0.0, "RPBE": 0.0}, {"member": "HfCpCl3", "note": "The precursor's carbon has no sink in the model's main runs, so any that stays shuts the face, and limits the growth by assumption. A lack of deposition by the precursor alone, or a window's upper end, is therefore no sign that it's stable. In the other limit, if its carbon can also become graphite with no barrier, which may be too easy, the precursor alone first goes on depositing at 575 °C in rev-vdW-DF2. Only bare C atoms and chains become graphite, so any other fragments can jam the face, and delay that by over 100 K.", "rev-vdW-DF2": 0.0, "r²SCAN+rVV10": 0.0, "optB88-vdW": 0.0, "RPBE": 0.0}, {"member": "HfF4", "note": "HfF3 leaves as fast as its vapour pressure in the model allows at 575 °C in r²SCAN+rVV10. That rate is an upper bound, and the pressure can be several powers of ten off, so any etching, onset or end of growth there is unsure. In rev-vdW-DF2 HfF4's dose is over 10,000 times its vapour pressure at 50 to 225 °C, so it would probably just condense there. The model doesn't let it, so any growth there may be false.", "rev-vdW-DF2": 0.0, "r²SCAN+rVV10": 0.0, "optB88-vdW": 0.0, "RPBE": 0.0}, {"member": "HfI4", "rev-vdW-DF2": 0.0, "r²SCAN+rVV10": 0.0, "optB88-vdW": 0.0, "RPBE": 0.0}], "agreement": {"margin": 25.0, "all methods but RPBE": {"on_each_member's_sign": {"agree": 0, "disagree": 0, "too_close_to_tell": 10}, "on_each_pair's_order": {"agree": 0, "disagree": 0, "too_close_to_tell": 45}}, "all methods": {"on_each_member's_sign": {"agree": 0, "disagree": 0, "too_close_to_tell": 10}, "on_each_pair's_order": {"agree": 0, "disagree": 0, "too_close_to_tell": 45}}, "r²SCAN+rVV10 against rev-vdW-DF2": {"on_each_member's_sign": {"agree": 0, "disagree": 0, "too_close_to_tell": 10}, "on_each_pair's_order": {"agree": 0, "disagree": 0, "too_close_to_tell": 45}, "mean_difference": 0.0, "mean_absolute_difference_as_percent_of_the_mean_size": null, "mean_absolute_difference_in_changes_between_members_as_percent_of_their_mean_size": null}, "optB88-vdW against rev-vdW-DF2": {"on_each_member's_sign": {"agree": 0, "disagree": 0, "too_close_to_tell": 10}, "on_each_pair's_order": {"agree": 0, "disagree": 0, "too_close_to_tell": 45}, "mean_difference": 0.0, "mean_absolute_difference_as_percent_of_the_mean_size": null, "mean_absolute_difference_in_changes_between_members_as_percent_of_their_mean_size": null}, "RPBE against rev-vdW-DF2": {"on_each_member's_sign": {"agree": 0, "disagree": 0, "too_close_to_tell": 10}, "on_each_pair's_order": {"agree": 0, "disagree": 0, "too_close_to_tell": 45}, "mean_difference": 0.0, "mean_absolute_difference_as_percent_of_the_mean_size": null, "mean_absolute_difference_in_changes_between_members_as_percent_of_their_mean_size": null}}}]}